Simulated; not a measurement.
{"subject": "Diffusion of O along the coincidence interface of Rh(111) with TiN(001)", "series": ["Solutes and the host's own atoms diffusing along the coincidence interface of Rh(111) with TiN(001), in which the moving element changes", "Diffusion of O along interfaces of Rh (fcc), in which the liner or cap changes"], "method": "Plane-wave PAW r²SCAN, at a cutoff of 540 eV, with no spin–orbit coupling, zero-point energy, tunnelling or entropy. The periodic cell has 184 sites and one defect, 9.7 Å from its images. Its size is fixed, as are the atoms at its second interface, 13.3 Å away through the Rh and 8.7 Å on the other side. The perfect crystal's cell has 108 sites, and meshes that are about as dense. A learned potential proposed the defect's forms and the hops between them, some of several atoms at once, from 4.5 Å into the Rh, where heights are negative, to 1.0 Å beyond the interface. The guest wasn't tried on the sites of the TiN or inside that, where it may lie lower. An optimiser of ours then relaxed on r²SCAN's forces the forms that might be lowest, and the forms and saddles of the lowest routes, aiming at 0.03 eV/Å, on 4 k-points and with a Gaussian smearing of 0.25 eV. Those runs had no spin. Hops in which atoms pass from site to site in a ring round the cell were left out. Each relaxed hop was traced from end to end, in steps that move no atom by more than about 1 Å, so a short one may have no points but its ends and its top. No frequencies were calculated. Each energy is a single point on 25 k-points, with a search for lower electronic states, extrapolated from a smearing of 0.15 eV. There the program solves a few k-points and interpolates to the rest, and the search's trials take a coarser mesh. The other methods are such single points on r²SCAN's deciding structures, on 25 k-points, scaled to their own volume of Rh: PBEsol (510 eV, lengths × 0.9943) and RPBE (510 eV, lengths × 1.0142). Lengths, charges and moments are r²SCAN's. A route is a chain of hops that carries O on without end, at least partly along the named direction, and its migration barrier is its highest point over that defect's lowest form. Each activation energy counts from the lowest state in its own cell, so where the interface binds the mover it can have a higher one than the crystal and still carry more. An activation energy adds the cost of forming that defect from the lowest state of O in the same cell, with the host's atoms taken from or given to the perfect crystal. O was made to travel only as an interstitial.", "known_errors": "In random cases without a gap, a second search, twice as hard and on another potential, changed the easiest direction's value by 0.03 eV on average (2% of the mean value), and by over 0.1 eV in 4 of 32, and the other direction's by 0.02 eV on average (1% of the mean value), and by over 0.1 eV in 3 of 32. In tests, mostly of metals' grain boundaries, a new search in a cell of about twice the area changed the easiest direction's value by 0.15 eV on average (8% of the mean value), and by over 0.1 eV in 7 of 12, and the other direction's by 0.13 eV on average (6% of the mean value), and by over 0.1 eV in 3 of 11. One ordered boundary or interface at 0 K isn't a real one, which is more disordered and has many routes.", "lab_check": "This sort missed its lab check, of activation energies along wires' interfaces. Differences between liners or caps were off by 0.39 eV, or 128% of their measured size. Real liners and caps are often amorphous, and ours are crystals.", "clean_interface": {"method": "r²SCAN", "surface_cells_of_wire_and_partner": [16, 11], "angle_between_their_shortest_lattice_vectors_deg": 4.3, "wire_strain_percent": 0, "partner_principal_strains_percent": [2.4, -0.8], "wire_thickness_A": 13.3, "partner_thickness_A": 8.7, "wire_atoms_in_a_full_layer": 16, "wire_atoms_added_at_the_interface": 0, "wires_outer_layers": [{"atoms": 16, "spacing_from_the_partners_first_layer_A": 2.33}], "pairs_across_the_interface": {"Rh-N": {"shortest_A": 2.12, "within_2.56_A": {"pairs_per_nm2": 5.0, "mean_A": 2.19}}, "Rh-Ti": {"shortest_A": 2.45, "within_3.62_A": {"pairs_per_nm2": 45.0, "mean_A": 2.95}}}, "work_of_separation_J_m2": 2.17, "work_of_parting_one_layer_within_the_wire_J_m2": 3.82, "found_by": "learned potentials' searches over translations and the number of the wire's atoms, with the lowest forms relaxed in r²SCAN. The orientation and termination were chosen, and the interface was kept sharp."}, "in_the_perfect_crystal": [{"defect": "O on a site", "searched": {"PET-MAD": {"starts": 5, "forms": 1}, "r²SCAN": {"forms": 1}}, "forms": [{"form": "A", "O": {"neighbours_A": {"Rh": [1.97, 1.97, 1.97]}, "next_atom_beyond_those_A": 2.9, "Voronoi_volume_A3": 12.9, "from_the_nearest_Rh_site_A": 1.05, "Bader_charge_e": -0.8}, "over_the_lowest_form_eV": {"r²SCAN": 0.0}}], "lowest_form_over_the_lowest_state_of_O_here_eV": {"r²SCAN": 0.28, "PBEsol": 0.25, "RPBE": 0.17}}, {"defect": "O as an interstitial", "searched": {"PET-MAD": {"starts": 23, "forms": 2, "paths": 8}, "r²SCAN": {"forms": 2, "paths": 1}}, "forms": [{"form": "A", "O": {"neighbours_A": {"Rh": [1.91, 1.91, 1.91, 1.91]}, "next_atom_beyond_those_A": 3.17, "Voronoi_volume_A3": 10.2, "Bader_charge_e": -0.87}, "over_the_lowest_form_eV": {"r²SCAN": 0.0}}, {"form": "B", "O": {"neighbours_A": {"Rh": [2.05, 2.05, 2.05, 2.05, 2.05, 2.05]}, "next_atom_beyond_those_A": 3.33, "Voronoi_volume_A3": 8.6, "Bader_charge_e": -0.92}, "over_the_lowest_form_eV": {"r²SCAN": 0.99}}], "lowest_form_over_the_lowest_state_of_O_here_eV": {"r²SCAN": 0.0, "PBEsol": 0.0, "RPBE": 0.0}, "main_hops": [{"hop": 1, "between_forms": ["A", "B"], "atoms_that_move_A": [["O", 1.64]], "O_at_the_top": {"neighbours_A": {"Rh": [1.88, 1.88, 1.88]}, "next_atom_beyond_those_A": 2.52, "Voronoi_volume_A3": 9.6, "Bader_charge_e": -0.89}, "top_over_its_two_ends_eV": {"r²SCAN": [1.53, 0.53]}, "top_over_the_lowest_form_eV": {"r²SCAN": 1.53}}], "lowest_route_in_any_direction": {"hops_in_a_repeat": 2, "repeat_A": 2.69, "highest_hop": 1, "migration_barrier_eV": {"r²SCAN": 1.53, "PBEsol": 1.48, "RPBE": 1.33}}}], "at_the_interface": [{"defect": "O on a site", "searched": {"PET-MAD": {"starts": 48, "forms": 34}, "r²SCAN": {"forms": 4}}, "forms": [{"form": "A", "O": {"height_A": -0.48, "neighbours_A": {"Ti": [1.95, 2.09], "Rh": [2.0, 2.08], "N": [2.39, 2.52]}, "next_atom_beyond_those_A": 2.92, "Voronoi_volume_A3": 11.8, "from_the_nearest_Rh_site_A": 1.26, "Bader_charge_e": -1.04}, "over_the_lowest_form_eV": {"r²SCAN": 0.0}}, {"form": "B", "O": {"height_A": -0.51, "neighbours_A": {"Ti": [1.93, 2.15], "Rh": [2.04, 2.04], "N": [2.46, 2.47]}, "next_atom_beyond_those_A": 2.98, "Voronoi_volume_A3": 11.9, "from_the_nearest_Rh_site_A": 1.17, "Bader_charge_e": -1.03}, "over_the_lowest_form_eV": {"r²SCAN": 0.07}}, {"form": "C", "O": {"height_A": -0.47, "neighbours_A": {"Ti": [1.97, 2.07], "Rh": [2.03, 2.06], "N": [2.42, 2.46]}, "next_atom_beyond_those_A": 2.95, "Voronoi_volume_A3": 11.8, "from_the_nearest_Rh_site_A": 1.26, "Bader_charge_e": -1.03}, "over_the_lowest_form_eV": {"r²SCAN": 0.13}}, {"form": "D", "O": {"height_A": -0.44, "neighbours_A": {"Ti": [1.99, 2.03], "Rh": [2.0, 2.07], "N": [2.38, 2.48]}, "next_atom_beyond_those_A": 2.97, "Voronoi_volume_A3": 11.9, "from_the_nearest_Rh_site_A": 1.4, "Bader_charge_e": -1.04}, "over_the_lowest_form_eV": {"r²SCAN": 0.17}}], "lowest_form_over_the_lowest_state_of_O_here_eV": {"r²SCAN": 0.0, "PBEsol": 0.0, "RPBE": 0.0}}, {"defect": "O as an interstitial", "searched": {"PET-MAD": {"starts": 224, "forms": 118, "paths": 877}, "r²SCAN": {"forms": 11, "paths": 9, "further_tops_looked_at": 16}}, "forms": [{"form": "A", "O": {"height_A": -0.44, "neighbours_A": {"Ti": [1.87], "Rh": [1.96, 1.96, 1.97]}, "next_atom_beyond_those_A": 2.52, "Voronoi_volume_A3": 9.7, "Bader_charge_e": -1.01}, "over_the_lowest_form_eV": {"r²SCAN": 0.0}}, {"form": "B", "O": {"height_A": -0.44, "neighbours_A": {"Ti": [1.89], "Rh": [1.94, 1.97, 1.98]}, "next_atom_beyond_those_A": 2.45, "Voronoi_volume_A3": 9.7, "Bader_charge_e": -1.0}, "over_the_lowest_form_eV": {"r²SCAN": 0.01}}, {"form": "C", "O": {"height_A": -0.41, "neighbours_A": {"Ti": [1.87], "Rh": [1.95, 1.96, 1.98]}, "next_atom_beyond_those_A": 2.41, "Voronoi_volume_A3": 9.4, "Bader_charge_e": -1.01}, "over_the_lowest_form_eV": {"r²SCAN": 0.04}}, {"form": "D", "O": {"height_A": -0.43, "neighbours_A": {"Ti": [1.9], "Rh": [1.93, 1.97, 1.99]}, "next_atom_beyond_those_A": 2.42, "Voronoi_volume_A3": 9.6, "Bader_charge_e": -0.99}, "over_the_lowest_form_eV": {"r²SCAN": 0.22}}, {"form": "E", "O": {"height_A": -0.3, "neighbours_A": {"Ti": [1.9, 2.38], "Rh": [1.96, 1.96, 2.03], "N": [2.35, 2.46]}, "next_atom_beyond_those_A": 3.2, "Voronoi_volume_A3": 9.0, "Bader_charge_e": -1.01}, "over_the_lowest_form_eV": {"r²SCAN": 0.25}}, {"form": "F", "O": {"height_A": -0.36, "neighbours_A": {"Rh": [1.91, 1.97, 2.0], "Ti": [1.96]}, "next_atom_beyond_those_A": 2.33, "Voronoi_volume_A3": 9.2, "Bader_charge_e": -0.97}, "over_the_lowest_form_eV": {"r²SCAN": 0.9}}, {"form": "G", "O": {"height_A": -0.43, "neighbours_A": {"Rh": [1.88, 1.98, 2.05], "Ti": [2.04], "N": [2.16]}, "next_atom_beyond_those_A": 2.55, "Voronoi_volume_A3": 9.5, "Bader_charge_e": -0.97}, "over_the_lowest_form_eV": {"r²SCAN": 1.34}}], "lowest_form_over_the_lowest_state_of_O_here_eV": {"r²SCAN": 0.15, "PBEsol": 0.09, "RPBE": 0.1}, "main_hops": [{"hop": 1, "between_forms": ["B", "D"], "atoms_that_move_A": [["O", 2.76]], "O_at_the_top": {"height_A": -0.25, "neighbours_A": {"Rh": [1.87, 2.03, 2.19], "Ti": [1.95, 2.26], "N": [2.15]}, "next_atom_beyond_those_A": 2.61, "Voronoi_volume_A3": 8.9, "Bader_charge_e": -1.01}, "top_over_its_two_ends_eV": {"r²SCAN": [1.38, 1.17]}, "top_over_the_lowest_form_eV": {"r²SCAN": 1.39}}, {"hop": 2, "between_forms": ["B", "A"], "atoms_that_move_A": [["O", 2.72]], "O_at_the_top": {"height_A": -0.36, "neighbours_A": {"Rh": [1.86, 2.01, 2.06], "Ti": [1.98], "N": [2.15]}, "next_atom_beyond_those_A": 2.49, "Voronoi_volume_A3": 9.1, "Bader_charge_e": -0.98}, "top_over_its_two_ends_eV": {"r²SCAN": [1.44, 1.45]}, "top_over_the_lowest_form_eV": {"r²SCAN": 1.45}}, {"hop": 3, "between_forms": ["F", "G"], "atoms_that_move_A": [["O", 1.11]], "O_at_the_top": {"height_A": -0.18, "neighbours_A": {"Rh": [1.96, 1.99], "Ti": [2.01, 2.06], "N": [2.16]}, "next_atom_beyond_those_A": 2.43, "Voronoi_volume_A3": 9.1, "Bader_charge_e": -1.05}, "top_over_its_two_ends_eV": {"r²SCAN": [0.56, 0.12]}, "top_over_the_lowest_form_eV": {"r²SCAN": 1.45}}, {"hop": 4, "between_forms": ["E", "F"], "atoms_that_move_A": [["O", 2.71]], "O_at_the_top": {"height_A": -0.27, "neighbours_A": {"Rh": [1.87, 2.04, 2.3], "Ti": [1.97, 2.35], "N": [2.11]}, "next_atom_beyond_those_A": 2.78, "Voronoi_volume_A3": 9.3, "Bader_charge_e": -1.0}, "top_over_its_two_ends_eV": {"r²SCAN": [1.34, 0.7]}, "top_over_the_lowest_form_eV": {"r²SCAN": 1.59}}], "lowest_route_along_[-101]": {"hops_in_a_repeat": 9, "repeat_A": {"[-101]": 2.69, "[1-21]": 9.31}, "highest_hop": 4, "migration_barrier_eV": {"r²SCAN": 1.59, "PBEsol": 1.46, "RPBE": 1.44}}, "lowest_route_along_[1-21]": {"hops_in_a_repeat": 9, "repeat_A": {"[-101]": 2.69, "[1-21]": 9.31}, "highest_hop": 4, "migration_barrier_eV": {"r²SCAN": 1.59, "PBEsol": 1.46, "RPBE": 1.44}}}], "result": {"in the perfect crystal": {"carried_in_r²SCAN_by": "O as an interstitial", "activation_energy_eV": {"r²SCAN": 1.53, "PBEsol": 1.48, "RPBE": 1.33}}, "along [-101]": {"carried_in_r²SCAN_by": "O as an interstitial", "activation_energy_eV": {"r²SCAN": 1.75, "PBEsol": 1.55, "RPBE": 1.54}}, "along [1-21]": {"carried_in_r²SCAN_by": "O as an interstitial", "activation_energy_eV": {"r²SCAN": 1.75, "PBEsol": 1.55, "RPBE": 1.54}}, "segregation_energy_eV_negative_if_bound": {"r²SCAN": -2.03, "PBEsol": -2.09, "RPBE": -1.97}, "easiest_top_over_the_lowest_state_in_the_perfect_crystal_eV": {"r²SCAN": -0.29, "PBEsol": -0.54, "RPBE": -0.43}, "easiest_direction_less_the_perfect_crystal_eV": {"r²SCAN": 0.22, "PBEsol": 0.07, "RPBE": 0.21}, "agreement": "The methods agree on the sign. In r²SCAN, PBEsol and RPBE the activation energy is higher along the interface. They span 0.15 eV, or 68% of the largest.", "with_the_segregation_energy_counted": {"about": "That difference plus the segregation energy is the change in the activation energy of the flux of O, while it's dilute and in equilibrium with the perfect crystal. A strongly bound one soon fills its sites, and then gains less.", "easiest_direction_less_the_perfect_crystal_eV": {"r²SCAN": -1.81, "PBEsol": -2.02, "RPBE": -1.76}, "agreement": "The methods agree on the sign. In r²SCAN, PBEsol and RPBE that flux has a lower activation energy along the interface. They span 0.26 eV, or 13% of the largest."}, "log10_rates": {"about": "The common logarithm of (kT/h) exp(−E/kT), per second, with that activation energy as E. The prefactor is assumed, and entropies and correlation are left out, so it may be off by a few powers of ten.", "at_100_C": {"easiest direction": {"r²SCAN": -10.7, "PBEsol": -8.0, "RPBE": -7.9, "spread": 2.8}, "perfect crystal": {"r²SCAN": -7.8, "PBEsol": -7.1, "RPBE": -5.1, "spread": 2.7}}, "at_400_C": {"easiest direction": {"r²SCAN": 0.0, "PBEsol": 1.5, "RPBE": 1.6, "spread": 1.6}, "perfect crystal": {"r²SCAN": 1.7, "PBEsol": 2.1, "RPBE": 3.2, "spread": 1.5}}}}, "structures": {"of": "O as an interstitial, at the interface, relaxed in r²SCAN", "cell_A": [[-2.6874, 9.3093, 0.0], [-10.7495, 0.0, 0.0], [0.4083, 1.3822, 21.9983]], "interface_at_z_A": 11.0, "symbols": "Rh Rh Rh Rh Rh Rh Rh Rh Rh Rh Rh Rh Rh Rh Rh Rh Ti N Ti N Ti N Ti N Ti N Ti N Ti N Ti N Ti N Ti N Ti N Rh Rh Rh Rh Rh Rh Rh Rh Rh Rh Rh Rh Rh Rh Rh Rh Rh Rh Rh Rh Rh Rh Rh Rh Rh Rh Rh Rh Rh Rh Rh Rh Rh Rh Rh Rh Rh Rh Rh Rh Rh Rh Rh Rh Rh Rh Rh Rh Rh Rh Rh Rh Rh Rh Rh Rh Rh Rh Rh Rh Rh Rh Rh Rh Rh Rh Rh Rh Rh Rh Rh Rh Rh Rh Rh Rh Rh Rh Rh Rh Ti N Ti N Ti N Ti N Ti N Ti N Ti N Ti N Ti N Ti N Ti N Ti N Ti N Ti N Ti N Ti N Ti N Ti N Ti N Ti N Ti N Ti N Ti N Ti N Ti N Ti N Ti N Ti N Ti N Ti N Ti N Ti N Ti N O", "lowest_form_A": [[5.76, -7.29, 20.66], [4.38, -4.93, 20.77], [3.11, -2.59, 20.96], [1.81, -0.27, 21.0], [8.55, -7.26, 20.82], [7.18, -5.03, 20.66], [5.83, -2.7, 20.61], [4.49, -0.32, 20.63], [11.23, -7.2, 20.64], [9.87, -4.83, 20.61], [8.54, -2.48, 20.64], [7.21, -0.22, 20.82], [3.15, -7.24, 21.02], [12.56, -4.92, 21.0], [11.26, -2.58, 20.88], [9.95, -0.22, 20.7], [7.89, -3.77, 18.52], [9.98, -4.24, 18.52], [10.33, -2.04, 18.58], [1.68, -2.5, 18.47], [9.61, -6.38, 18.53], [11.68, -6.76, 18.55], [12.03, -4.56, 18.64], [3.41, -5.01, 18.53], [3.79, -2.94, 18.59], [5.83, -3.29, 18.49], [8.59, 0.44, 18.55], [10.68, 0.02, 18.56], [3.0, -7.14, 18.62], [5.12, -7.55, 18.54], [5.5, -5.48, 18.55], [7.53, -5.84, 18.49], [2.09, -0.39, 18.62], [4.13, -0.77, 18.51], [7.22, -7.97, 18.54], [6.56, 0.89, 18.38], [6.18, -1.16, 18.54], [8.28, -1.7, 18.51], [4.04, -0.12, 0.95], [5.39, -7.09, 0.95], [4.08, -4.75, 1.03], [2.74, -2.41, 1.11], [6.75, -0.09, 0.98], [8.1, -7.08, 0.95], [6.75, -4.78, 0.88], [5.39, -2.45, 0.93], [9.42, -0.1, 1.04], [10.75, -7.08, 1.01], [9.42, -4.72, 0.95], [8.1, -2.4, 0.96], [1.4, -0.08, 1.13], [2.74, -7.08, 1.15], [12.14, -4.76, 1.14], [10.78, -2.43, 1.09], [5.39, -0.88, 3.16], [6.75, -7.86, 3.16], [5.42, -5.53, 3.17], [4.09, -3.19, 3.22], [8.07, -0.88, 3.17], [9.41, -7.86, 3.16], [8.08, -5.53, 3.12], [6.74, -3.2, 3.1], [10.78, -0.88, 3.23], [12.11, -7.86, 3.22], [10.75, -5.53, 3.2], [9.41, -3.21, 3.16], [2.74, -0.87, 3.26], [4.1, -7.85, 3.26], [2.75, -5.52, 3.26], [1.39, -3.2, 3.25], [6.72, -1.64, 5.36], [8.06, -8.63, 5.39], [6.73, -6.31, 5.4], [5.42, -3.96, 5.38], [9.43, -1.67, 5.33], [10.76, -8.65, 5.34], [9.4, -6.3, 5.34], [8.05, -3.97, 5.32], [1.4, -1.64, 5.42], [2.73, -8.64, 5.38], [12.13, -6.3, 5.36], [10.77, -3.98, 5.34], [4.07, -1.64, 5.47], [5.42, -8.63, 5.47], [4.09, -6.29, 5.44], [2.75, -3.96, 5.43], [8.07, -2.41, 7.47], [6.72, -0.09, 7.53], [8.06, -7.08, 7.55], [6.73, -4.75, 7.56], [10.78, -2.44, 7.5], [9.43, -0.12, 7.48], [10.77, -7.08, 7.47], [9.41, -4.73, 7.46], [2.72, -2.4, 7.69], [1.37, -0.09, 7.6], [2.71, -7.08, 7.52], [12.12, -4.75, 7.49], [5.39, -2.42, 7.65], [4.07, -0.1, 7.77], [5.43, -7.07, 7.72], [4.11, -4.72, 7.63], [9.38, -3.2, 9.68], [8.07, -0.9, 9.66], [9.44, -7.84, 9.68], [8.1, -5.51, 9.71], [12.04, -3.22, 9.74], [10.73, -0.92, 9.75], [12.1, -8.04, 9.63], [10.62, -5.44, 9.6], [4.02, -3.16, 10.1], [2.62, -0.84, 10.03], [4.0, -7.87, 9.78], [2.83, -5.43, 9.63], [6.77, -3.21, 9.75], [5.48, -0.91, 10.0], [6.78, -7.88, 10.07], [5.41, -5.54, 10.1], [1.63, -2.48, 12.08], [3.76, -2.95, 12.2], [4.11, -0.79, 12.16], [6.19, -1.24, 12.18], [3.34, -5.05, 12.12], [5.46, -5.46, 12.22], [5.85, -3.35, 12.12], [7.93, -3.79, 12.31], [8.32, -1.72, 11.99], [10.35, -2.09, 12.32], [5.06, -7.56, 12.12], [7.16, -7.99, 12.19], [7.58, -5.9, 12.1], [9.62, -6.32, 12.33], [10.0, -4.22, 12.0], [12.05, -4.59, 12.39], [9.3, -8.48, 12.07], [8.65, 0.45, 12.31], [11.66, -6.75, 12.32], [3.02, -7.15, 12.36], [10.7, 0.11, 12.12], [2.05, -0.4, 12.18], [3.75, -2.94, 14.31], [5.83, -3.34, 14.27], [6.2, -1.23, 14.29], [8.27, -1.66, 14.28], [5.47, -5.46, 14.31], [7.54, -5.88, 14.28], [7.92, -3.76, 14.3], [9.98, -4.19, 14.33], [10.35, -2.07, 14.31], [1.68, -2.49, 14.29], [7.16, -7.99, 14.3], [6.56, 0.88, 14.26], [9.6, -6.31, 14.33], [11.69, -6.73, 14.38], [12.05, -4.55, 14.34], [3.38, -5.03, 14.31], [8.65, 0.41, 14.33], [10.72, 0.04, 14.3], [3.04, -7.16, 14.36], [5.1, -7.58, 14.29], [2.04, -0.4, 14.32], [4.12, -0.81, 14.26], [5.82, -3.31, 16.4], [7.91, -3.77, 16.44], [8.28, -1.68, 16.42], [10.35, -2.08, 16.47], [7.54, -5.86, 16.39], [9.61, -6.31, 16.45], [9.99, -4.2, 16.46], [12.06, -4.62, 16.5], [1.68, -2.49, 16.45], [3.76, -2.91, 16.44], [6.57, 0.87, 16.37], [8.64, 0.45, 16.45], [11.7, -6.73, 16.44], [3.02, -7.15, 16.5], [3.39, -5.03, 16.45], [5.46, -5.45, 16.44], [10.72, 0.04, 16.44], [2.04, -0.37, 16.46], [5.1, -7.58, 16.42], [7.17, -7.99, 16.42], [4.12, -0.79, 16.38], [6.2, -1.23, 16.42], [12.1, -6.32, 10.56]], "top_of_the_easiest_route_A": [[5.76, -7.29, 20.66], [4.38, -4.93, 20.77], [3.11, -2.59, 20.96], [1.81, -0.27, 21.0], [8.55, -7.26, 20.82], [7.18, -5.03, 20.66], [5.83, -2.7, 20.61], [4.49, -0.32, 20.63], [11.23, -7.2, 20.64], [9.87, -4.83, 20.61], [8.54, -2.48, 20.64], [7.21, -0.22, 20.82], [3.15, -7.24, 21.02], [12.56, -4.92, 21.0], [11.26, -2.58, 20.88], [9.95, -0.22, 20.7], [7.89, -3.77, 18.52], [9.98, -4.24, 18.52], [10.33, -2.04, 18.58], [1.68, -2.5, 18.47], [9.61, -6.38, 18.53], [11.68, -6.76, 18.55], [12.03, -4.56, 18.64], [3.41, -5.01, 18.53], [3.79, -2.94, 18.59], [5.83, -3.29, 18.49], [8.59, 0.44, 18.55], [10.68, 0.02, 18.56], [3.0, -7.14, 18.62], [5.12, -7.55, 18.54], [5.5, -5.48, 18.55], [7.53, -5.84, 18.49], [2.09, -0.39, 18.62], [4.13, -0.77, 18.51], [7.22, -7.97, 18.54], [6.56, 0.89, 18.38], [6.18, -1.16, 18.54], [8.28, -1.7, 18.51], [4.04, -0.19, 0.94], [5.4, -7.16, 0.95], [4.08, -4.82, 1.03], [2.75, -2.47, 1.12], [6.76, -0.15, 0.98], [8.1, -7.14, 0.95], [6.76, -4.84, 0.89], [5.4, -2.52, 0.92], [9.44, -0.17, 1.05], [10.77, -7.14, 1.01], [9.44, -4.79, 0.95], [8.11, -2.47, 0.96], [1.41, -0.15, 1.14], [2.75, -7.14, 1.15], [12.15, -4.82, 1.15], [10.8, -2.5, 1.1], [5.41, -0.99, 3.14], [6.76, -7.96, 3.16], [5.43, -5.63, 3.17], [4.1, -3.3, 3.23], [8.09, -0.98, 3.16], [9.43, -7.96, 3.15], [8.1, -5.64, 3.12], [6.76, -3.33, 3.1], [10.8, -0.98, 3.24], [12.13, -7.96, 3.22], [10.77, -5.63, 3.21], [9.43, -3.31, 3.18], [2.76, -0.97, 3.27], [4.11, -7.95, 3.28], [2.76, -5.62, 3.27], [1.41, -3.3, 3.27], [6.74, -1.84, 5.28], [8.08, -8.78, 5.33], [6.74, -6.45, 5.38], [5.42, -4.13, 5.44], [9.46, -1.8, 5.36], [10.79, -8.78, 5.32], [9.43, -6.45, 5.33], [8.08, -4.13, 5.33], [1.41, -1.78, 5.44], [2.75, -8.77, 5.4], [12.16, -6.44, 5.38], [10.81, -4.12, 5.37], [4.09, -1.79, 5.49], [5.44, -8.77, 5.48], [4.09, -6.43, 5.47], [2.77, -4.09, 5.45], [8.09, -2.62, 7.46], [6.76, -0.34, 7.37], [8.09, -7.27, 7.48], [6.77, -4.96, 7.61], [10.8, -2.61, 7.54], [9.45, -0.28, 7.51], [10.78, -7.26, 7.48], [9.44, -4.92, 7.48], [2.74, -2.57, 7.69], [1.38, -0.27, 7.62], [2.72, -7.26, 7.58], [12.14, -4.93, 7.55], [5.43, -2.62, 7.7], [4.11, -0.27, 7.75], [5.45, -7.24, 7.72], [4.1, -4.9, 7.71], [9.43, -3.41, 9.68], [8.1, -1.14, 9.62], [9.38, -8.36, 9.44], [8.15, -5.76, 9.72], [12.07, -3.41, 9.78], [10.75, -1.1, 9.85], [12.16, -8.09, 9.75], [10.86, -5.69, 9.68], [3.99, -3.38, 10.09], [2.64, -1.04, 9.96], [4.01, -8.06, 9.79], [2.68, -5.75, 9.77], [6.83, -3.47, 9.8], [5.47, -1.2, 10.05], [6.76, -8.08, 10.06], [5.39, -5.72, 10.1], [1.64, -2.4, 12.1], [3.75, -2.9, 12.2], [4.09, -0.7, 12.15], [6.18, -1.14, 12.17], [3.34, -5.01, 12.11], [5.45, -5.4, 12.22], [5.8, -3.25, 12.12], [7.9, -3.69, 12.28], [8.31, -1.64, 12.01], [10.35, -1.99, 12.27], [5.06, -7.52, 12.12], [7.18, -7.9, 12.18], [7.52, -5.74, 12.18], [9.57, -6.0, 12.54], [10.01, -4.12, 12.0], [12.05, -4.55, 12.33], [9.29, -8.31, 12.17], [8.64, 0.55, 12.27], [11.67, -6.62, 12.03], [2.98, -7.07, 12.34], [10.7, 0.2, 12.1], [2.05, -0.33, 12.22], [3.74, -2.89, 14.3], [5.81, -3.29, 14.26], [6.19, -1.19, 14.29], [8.27, -1.59, 14.27], [5.43, -5.41, 14.32], [7.51, -5.82, 14.31], [7.9, -3.68, 14.32], [9.98, -4.09, 14.37], [10.34, -2.0, 14.3], [1.67, -2.44, 14.28], [7.15, -7.93, 14.3], [6.56, 0.94, 14.26], [9.63, -6.24, 14.36], [11.69, -6.68, 14.34], [12.05, -4.53, 14.32], [3.37, -4.98, 14.3], [8.65, 0.5, 14.3], [10.71, 0.1, 14.29], [3.0, -7.09, 14.35], [5.09, -7.52, 14.28], [2.03, -0.35, 14.32], [4.11, -0.75, 14.26], [5.82, -3.27, 16.4], [7.9, -3.74, 16.45], [8.27, -1.65, 16.41], [10.35, -2.05, 16.46], [7.52, -5.83, 16.4], [9.61, -6.27, 16.47], [9.99, -4.16, 16.46], [12.06, -4.59, 16.48], [1.68, -2.46, 16.44], [3.75, -2.88, 16.44], [6.56, 0.88, 16.36], [8.64, 0.48, 16.44], [11.7, -6.7, 16.46], [3.02, -7.13, 16.49], [3.38, -5.01, 16.45], [5.46, -5.42, 16.44], [10.71, 0.07, 16.44], [2.04, -0.35, 16.46], [5.08, -7.56, 16.42], [7.16, -7.96, 16.42], [4.11, -0.76, 16.38], [6.19, -1.2, 16.42], [9.76, -7.05, 10.73]]}, "run_times": ["search for forms and paths on the learned potential PET-MAD, 18 runs (108 to 185 atoms): 3 to 1,242 s each on 8 vCPUs (AMD EPYC, Intel Xeon).", "search for forms and paths on the learned potential PET-MAD, 2 runs (184 to 185 atoms): 3 to 9,013 s each on 16 vCPUs (AMD EPYC, Intel Xeon).", "r²SCAN relaxations of forms, paths and saddles in the DFT code, 32 runs (184 to 185 atoms): 356 to 4,693 s each on 16 vCPUs (AMD EPYC, Intel Xeon, Intel Xeon 6975P-C).", "r²SCAN single point, with a search for lower electronic states, in the DFT code, 15 runs (184 to 185 atoms): 55 to 77 s each on one H100.", "PBEsol stresses of the perfect crystal, for its lattice, in the DFT code (1 atoms): 6 s on 16 vCPUs (AMD EPYC).", "PBEsol single point, with a search for lower electronic states, in the DFT code, 8 runs (108 to 185 atoms): 22 to 38 s each on one H100.", "RPBE stresses of the perfect crystal, for its lattice, in the DFT code (1 atoms): 5 s on 16 vCPUs (AMD EPYC).", "RPBE single point, with a search for lower electronic states, in the DFT code, 8 runs (108 to 185 atoms): 24 to 42 s each on one H100.", "r²SCAN single point, with a search for lower electronic states, in the DFT code, 5 runs (108 to 184 atoms): 495 to 2,137 s each on 16 vCPUs (AMD EPYC, Intel Xeon, Intel Xeon 6975P-C).", "PBEsol single point, with a search for lower electronic states, in the DFT code, 4 runs (108 to 184 atoms): 155 to 631 s each on 16 vCPUs (AMD EPYC, Intel Xeon).", "RPBE single point, with a search for lower electronic states, in the DFT code, 4 runs (108 to 184 atoms): 250 to 852 s each on 16 vCPUs (AMD EPYC, AMD EPYC 9755, Intel Xeon).", "r²SCAN relaxations of forms, paths and saddles in the DFT code, 4 runs (108 to 109 atoms): 280 to 502 s each on 8 vCPUs (AMD EPYC, AMD EPYC 9755, Intel Xeon).", "r²SCAN single point, with a search for lower electronic states, in the DFT code (108 atoms): 37 s on one H200."]}